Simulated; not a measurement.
{"formula": "Fr2RbSiF7", "space_group": "Cmmm", "property": "orbital make-up of the electronic states", "method": {"name": "r²SCAN, with Löwdin's projections of the states", "program": "our DFT code", "known_error": "In our tests on 61 crystals, our DFT code and VASP agreed within 0.05 eV on a centre and 1 point on a share nine times in ten, but another choice of orbitals often changes a share by 10 to 60% of itself, and typically moves a centre by 0.1 eV, or by 0.3 for an early metal's d and 0.7 for a metal's p."}, "notes": ["Our DFT code projects the states on free atoms' orbitals, made orthogonal by Löwdin's method, and our own script averages over energy, so counts and shares are approximate.", "A shell's centre is the mean energy of the middle 80% of its filled states, over all its element's atoms, and its marks are the means around their 10% and 90% points. Its count includes its share of the bonds, so a formally empty shell has one too.", "What a shell has below the lowest energy that is counted, as in the 2s bands of N, O and F, is left out, so its count can be short.", "Energies are from the valence-band top, and states are counted down to −12 eV, or −17 for Rb 4p. A shell may have gaps between its marks, so its centre is a mean and needn't be a level. Weight in a distant band can pull a mark far out, and the centre too.", "The shares of the highest filled and the lowest empty state are means over any states that are degenerate with them. Those within 0.3 eV can differ, since a flatter band nearby can outweigh that state.", "These states are calculated without spin–orbit coupling, which would split Rb 4p.", "The remaining notes are on the crystal's structure and ground state.", "Nearly all the compounds of Fr from which the hull is built are copies of like elements' compounds, so a missing competing phase is likelier than usual.", "The gap of a halide in r²SCAN is typically 25 to 35% too narrow, by our tests."], "caution": "Some of these results are doubtful; see the notes after them.", "structure": {"cell": {"a": 11.586, "b": 11.878, "c": 6.123}, "sites": [["Fr", "4e", 0.25, 0.25, 0], ["Fr", "4j", 0, 0.1942, 0.5], ["Rb", "4h", 0.3058, 0, 0.5], ["Si", "2a", 0, 0, 0], ["Si", "2b", 0.5, 0, 0], ["F", "4f", 0.25, 0.25, 0.5], ["F", "4g", 0.3537, 0, 0], ["F", "4i", 0, 0.1425, 0], ["F", "8n", 0, 0.3997, 0.1982], ["F", "8o", 0.1041, 0, 0.1968]], "relaxed_in": "r²SCAN", "starting_structure": "a guess, made by putting other elements into another crystal's structure, with its cell estimated from like compounds, by learned potentials and a fit to DFT's volumes"}, "values": {"filled_shells": {"Rb 4p": {"electrons_per_atom": 6.0, "centre_eV": -8.62, "lower_mark_eV": -8.7, "upper_mark_eV": -8.5}, "Si 3p": {"electrons_per_atom": 0.6, "centre_eV": -5.55, "lower_mark_eV": -5.8, "upper_mark_eV": -4.6}, "F 2p": {"electrons_per_atom": 5.7, "centre_eV": -3.07, "lower_mark_eV": -5.8, "upper_mark_eV": -0.9}}, "shares_within_0.3_eV_of_the_valence_band_top_percent": {"F 2p": 89, "the rest": 11}, "shares_within_0.3_eV_of_the_conduction_band_bottom_percent": {"F 2p": 1, "the rest": 99}, "shares_of_the_highest_filled_state_percent": {"F 2p": 87, "the rest": 13}, "shares_of_the_lowest_empty_state_percent": {"the rest": 100}}, "ground_state": {"method": "r²SCAN", "program": "our DFT code", "energy_above_hull_meV_per_atom": 9, "magnetic_order": "none"}, "notes_on_the_results": {"notes": ["The highest energy at which Rb 4p holds most of the states is −8.51 eV, and the next band begins 0.80 eV above that.", "The rest of the states lies in shells that aren't named, such as most elements' outer s, or in no orbital, as between the atoms. At the conduction-band bottom it is so large that the named shells are a poor description. Most metals' empty p shells aren't projected on, so their neighbours' counts and shares take in part of that weight."]}, "run_times": {"this_property": ["Our DFT code, r²SCAN single point with density of states (22 atoms, 36 k-points, 441-point k-mesh for the density of states): 62 s on 16 vCPUs (Intel Xeon)."]}}